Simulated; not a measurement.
{"property": "wetting of a surface by a metal: the energies of its first pseudomorphic layers", "metal": "Pd", "substrate": "Cu(100)", "series": ["Whole layers on Cu(100), by the metal", "Whole layers of Pd, by the substrate"], "slab": "The slab was cut from the bulk crystal, and its lowest 2 atoms are held. Its cell has 9 atoms.", "method": "Plane-wave PAW DFT, with a dipole correction, a 19×19 k-mesh and 0.15 eV of Gaussian smearing, from which the energies are extrapolated to none. r²SCAN+rVV10 (cutoff 450 eV) chose the structures. PBEsol (420 eV), rev-vdW-DF2 (420 eV) and RPBE (420 eV) relaxed those again wherever they give a value, with no wider search. Each of these has its own lattice constant. In the DFT code each final energy had a search for lower electronic states with collinear spins, which doesn't try every magnetic order. There is no spin–orbit, zero-point or thermal term, and no vibrations were calculated. The free atom is in each method's lowest state, which needn't be the real atom's.", "search": "Each layer has one atom in the face's smallest cell. It was relaxed from each deep hollow of the best stack so far. Each method then relaxed the best again from a shifted start with no symmetry, while the other places may be saddles. The buried layer began as the first, with its atom and the substrate's top one swapped. The face's smallest cell allows nothing with a longer period, such as a slightly denser or looser layer, a dislocation, a ripple, or an alloy or antiferromagnetic order within a layer, any of which could lie lower. The clean face is unreconstructed too, which favours wetting where the real one reconstructs.", "definitions": "A layer's energy is the best stack's with it less the best without it, for each atom, over the unstrained bulk metal. If the first is negative, a whole layer is lower than large islands on this bare surface, so the metal wets it in equilibrium. If it's positive, this pseudomorphic layer alone doesn't wet.", "known_errors": "This method missed our own mark against measurements. In r²SCAN+rVV10 the first layer's sign gave the observed growth in 29 of 35 pairs, and wrongly said 'wets' in 1 and 'does not wet' in 5, while guessing that metals alone are wetted gets 29. Most of the latter misses are cobalt's. Real growth needn't be in equilibrium, and no nitride or carbide was among those pairs. On twelve of their own faces, metals' layers, which should be zero, were within 0.04 eV of it (about 1% of their cohesive energies). The smallest cell can hold a layer that isn't stable. Growing a stack layer by layer can miss a lower one. ", "doubts": ["Bulk Pd is magnetic in r²SCAN+rVV10 and RPBE, which the real metal isn't."], "layers'_energies_over_the_bulk_metal_eV": {"layer 1": {"r²SCAN+rVV10": -0.04, "PBEsol": -0.03, "rev-vdW-DF2": -0.02, "RPBE": -0.09}, "layer 2": {"r²SCAN+rVV10": 0.21, "PBEsol": 0.19, "rev-vdW-DF2": 0.16, "RPBE": 0.14}, "layer 3": {"r²SCAN+rVV10": 0.18, "PBEsol": 0.16, "rev-vdW-DF2": 0.13, "RPBE": 0.11}}, "agreement_on_the_sign": {"layer 1": "too close to tell, as a value is within 0.04 eV of zero", "layer 2": "all 4 methods agree", "layer 3": "all 4 methods agree"}, "first_layer's_change_of_the_surface_energy_J_per_m2": {"r²SCAN+rVV10": -0.11, "PBEsol": -0.07, "rev-vdW-DF2": -0.06, "RPBE": -0.21}, "first_layer's_binding_against_free_atoms_eV": {"r²SCAN+rVV10": 4.48, "PBEsol": 4.47, "rev-vdW-DF2": 4.05, "RPBE": 3.18}, "first_layer_buried_under_the_substrate's_top_layer_over_lying_on_it_eV": {"r²SCAN+rVV10": 0.05, "PBEsol": 0.02, "rev-vdW-DF2": -0.02, "RPBE": 0.02}, "free_atom's_unpaired_electrons": {"r²SCAN+rVV10": 0.0, "PBEsol": 0.0, "rev-vdW-DF2": 0.0, "RPBE": 0.0}, "bulk_metal_cohesive_energy_eV": {"r²SCAN+rVV10": 4.44, "PBEsol": 4.44, "rev-vdW-DF2": 4.02, "RPBE": 3.09}, "in_r²SCAN+rVV10": {"surface_cell_ang": [[2.518, 0.0], [0.0, 2.518]], "bulk_metal": "fcc, with a = 3.890 Å", "principal_strains_of_the_layers_percent": {"against its own fcc (100)": [-8.5, -8.5]}, "clean_slab": {"work_function_eV": 4.64}, "with 1 layer": {"neighbours_beneath_from_the_first_layer_up": ["4 Cu at 2.63 Å, and straight above Cu at a depth of 3.71 Å"], "bader_charges_from_the_first_layer_up_e": [-0.16], "Hirshfeld_moments_from_the_first_layer_up_muB": [0.0], "top_layer's_d_band_centre_within_-10_to_8_eV_of_the_Fermi_level_eV": -2.25, "work_function_eV": 5.15, "atoms_ang": ["Cu 0.000 0.000 2.000", "Cu 1.259 1.259 3.780", "Cu 0.000 0.000 5.567", "Cu 1.259 1.259 7.351", "Cu 0.000 0.000 9.131", "Cu 1.259 1.259 10.912", "Cu 0.000 0.000 12.691", "Cu 1.260 1.260 14.469", "Cu 0.001 0.001 16.250", "Pd 1.260 1.260 18.182"]}, "with 2 layers": {"neighbours_beneath_from_the_first_layer_up": ["3 Cu at 2.63 Å and 1 Cu at 2.64 Å, and straight above Cu at a depth of 3.71 Å", "3 Pd at 2.81 Å and 1 Pd at 2.82 Å, and straight above Cu at a depth of 4.12 Å"], "bader_charges_from_the_first_layer_up_e": [-0.1, -0.04], "Hirshfeld_moments_from_the_first_layer_up_muB": [0.0, 0.0], "top_layer's_d_band_centre_within_-10_to_8_eV_of_the_Fermi_level_eV": -2.06, "work_function_eV": 5.32, "atoms_ang": ["Cu 0.000 0.000 2.000", "Cu 1.259 1.259 3.780", "Cu 0.000 0.000 5.569", "Cu 1.259 1.259 7.355", "Cu 0.000 0.000 9.138", "Cu 1.259 1.259 10.922", "Cu 0.000 0.000 12.702", "Cu 1.258 1.258 14.482", "Cu 0.000 0.000 16.254", "Pd 1.258 1.258 18.196", "Pd 2.517 2.517 20.377"]}, "with 3 layers": {"neighbours_beneath_from_the_first_layer_up": ["4 Cu at 2.64 Å, and straight above Cu at a depth of 3.72 Å", "4 Pd at 2.82 Å, and straight above Cu at a depth of 4.14 Å", "4 Pd at 2.81 Å, and straight above Pd at a depth of 4.36 Å"], "bader_charges_from_the_first_layer_up_e": [-0.11, 0.01, -0.02], "Hirshfeld_moments_from_the_first_layer_up_muB": [0.0, 0.0, 0.0], "top_layer's_d_band_centre_within_-10_to_8_eV_of_the_Fermi_level_eV": -2.08, "work_function_eV": 5.3, "atoms_ang": ["Cu 0.000 0.000 2.000", "Cu 1.259 1.259 3.780", "Cu 0.001 0.001 5.568", "Cu 1.262 1.262 7.354", "Cu 0.004 0.004 9.136", "Cu 1.264 1.264 10.919", "Cu 0.007 0.007 12.700", "Cu 1.268 1.268 14.480", "Cu 0.011 0.011 16.253", "Pd 1.272 1.272 18.201", "Pd 2.533 2.533 20.391", "Pd 3.792 3.792 22.565"]}, "with the buried layer": {"top_atoms_ang": ["Cu 0.000 0.000 12.698", "Cu 1.259 1.259 14.475", "Pd 0.000 0.000 16.441", "Cu 1.259 1.259 18.367"]}}, "run_times": ["r²SCAN+rVV10 relaxation of a bulk metal in the DFT code, 2 runs (1 atoms): 8 to 9 s each on 8 vCPUs (AMD EPYC).", "r²SCAN+rVV10 relaxation of a clean slab (9 atoms): 85 s on 16 vCPUs (AMD EPYC).", "r²SCAN+rVV10 relaxation of whole layers, with the search for lower states, in the DFT code, 4 runs (10 to 12 atoms): 128 to 205 s each on 8 vCPUs (AMD EPYC).", "r²SCAN+rVV10 relaxation of whole layers from a shifted start, with no symmetry, in the DFT code, 8 runs (10 to 12 atoms): 68 to 125 s each on 8 vCPUs (AMD EPYC).", "PBEsol relaxation of a bulk metal in the DFT code, 2 runs (1 atoms): 7 s each on 8 vCPUs (AMD EPYC).", "PBEsol relaxation of a clean slab (9 atoms): 9 s on 16 vCPUs (AMD EPYC).", "PBEsol relaxation of whole layers, with the search for lower states, in the DFT code, 4 runs (10 to 12 atoms): 56 to 100 s each on 8 vCPUs (AMD EPYC).", "PBEsol relaxation of whole layers from a shifted start, with no symmetry, in the DFT code, 4 runs (10 to 12 atoms): 47 to 122 s each on 8 vCPUs (AMD EPYC, Intel Xeon).", "rev-vdW-DF2 relaxation of a bulk metal in the DFT code, 2 runs (1 atoms): 8 to 9 s each on 8 vCPUs (AMD EPYC).", "rev-vdW-DF2 relaxation of a clean slab (9 atoms): 8 s on 16 vCPUs (AMD EPYC).", "rev-vdW-DF2 relaxation of whole layers, with the search for lower states, in the DFT code, 4 runs (10 to 12 atoms): 62 to 115 s each on 8 vCPUs (AMD EPYC).", "rev-vdW-DF2 relaxation of whole layers from a shifted start, with no symmetry, in the DFT code, 4 runs (10 to 12 atoms): 37 to 78 s each on 8 vCPUs (AMD EPYC).", "RPBE relaxation of a bulk metal in the DFT code, 2 runs (1 atoms): 6 to 12 s each on 8 vCPUs (AMD EPYC).", "RPBE relaxation of a clean slab (9 atoms): 9 s on 16 vCPUs (AMD EPYC).", "RPBE relaxation of whole layers, with the search for lower states, in the DFT code, 4 runs (10 to 12 atoms): 62 to 125 s each on 8 vCPUs (AMD EPYC).", "RPBE relaxation of whole layers from a shifted start, with no symmetry, in the DFT code, 4 runs (10 to 12 atoms): 43 to 58 s each on 8 vCPUs (AMD EPYC).", "r²SCAN+rVV10 single point of a clean slab, with the search for lower states, in the DFT code (9 atoms): 59 s on 16 vCPUs (AMD EPYC).", "r²SCAN+rVV10 states of a free atom in the DFT code (1 atoms): 108 s on 8 vCPUs (AMD EPYC).", "PBEsol single point of a clean slab, with the search for lower states, in the DFT code (9 atoms): 33 s on 16 vCPUs (AMD EPYC).", "PBEsol states of a free atom in the DFT code (1 atoms): 14 s on 8 vCPUs (AMD EPYC).", "rev-vdW-DF2 single point of a clean slab, with the search for lower states, in the DFT code (9 atoms): 34 s on 16 vCPUs (AMD EPYC).", "rev-vdW-DF2 states of a free atom in the DFT code (1 atoms): 28 s on 8 vCPUs (AMD EPYC).", "RPBE single point of a clean slab, with the search for lower states, in the DFT code (9 atoms): 40 s on 16 vCPUs (AMD EPYC).", "RPBE states of a free atom in the DFT code (1 atoms): 18 s on 8 vCPUs (AMD EPYC)."]}